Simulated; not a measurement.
{"formula": "Bi7Ti4TaO21", "space_group": "C2", "property": "Bader charges", "method": {"name": "r²SCAN, with Bader's analysis of the density", "program": "our DFT code", "known_error": "In our tests on over 100 crystals, our DFT code's and VASP's mean charges of an element differed by 0.01 e in the median, and by about 0.3 e at most, in perchlorates, where our DFT code's match a calculation with all the electrons."}, "notes": ["Sites are numbered by element in the order of the structure's list, and are given only where an element's atoms differ by 0.05 e or more.", "A Bader charge is not an oxidation state: in a salt it's usually smaller, and in an alloy it also counts how the atoms share the space.", "Our own script averages the atoms' charges, and gives any maximum of the density on a bond between two like atoms of a non-metal or metalloid to those atoms.", "The values leave out spin–orbit coupling.", "The remaining notes are on the crystal's structure and ground state.", "With spin–orbit coupling a gap in r²SCAN is usually too narrow, so it needn't be nearer the real one than the gap without."], "caution": "The crystal's structure or ground state is in some doubt; see the notes after the results.", "values": {"mean_charges_e": {"Bi": 2.0, "Ti": 2.32, "Ta": 2.98, "O": -1.25}, "charges_of_unlike_sites_e": {"O1": -1.25, "O2": -1.25, "O3": -1.29, "O4": -1.29, "O5": -1.27, "O6": -1.27, "O7": -1.25, "O8": -1.25, "O9": -1.17, "O10": -1.17, "O11": -1.23, "O12": -1.23, "O13": -1.23, "O14": -1.23, "O15": -1.24, "O16": -1.18, "O17": -1.27, "O18": -1.27, "O19": -1.28, "O20": -1.28, "O21": -1.32}, "mean_basin_volumes_Å3": {"Bi": 17.8, "Ti": 7.1, "Ta": 9.2, "O": 12.8}}, "structure": {"cell": {"a": 58.664, "b": 5.464, "c": 5.41, "beta": 95.18}, "sites": [["Bi", "4c", 0.0375, 0, 0.037], ["Bi", "4c", 0.0375, 0.4999, 0.5365], ["Bi", "4c", 0.1199, 0.018, 0.1403], ["Bi", "4c", 0.1197, 0.5211, 0.5939], ["Bi", "4c", 0.1636, 0.021, 0.6825], ["Bi", "4c", 0.1635, 0.5167, 0.1361], ["Bi", "4c", 0.2498, 0.0033, 0.7419], ["Ti", "2a", 0, 0.4553, 0], ["Ti", "2b", 0, 0.9553, 0.5], ["Ti", "4c", 0.0725, 0.4498, 0.0695], ["Ti", "4c", 0.0724, 0.9497, 0.5726], ["Ti", "4c", 0.2119, 0.4516, 0.7147], ["Ta", "4c", 0.2125, 0.948, 0.2142], ["O", "4c", 0.0053, 0.1699, 0.2504], ["O", "4c", 0.0053, 0.67, 0.2599], ["O", "4c", 0.0331, 0.4053, 0.9616], ["O", "4c", 0.0331, 0.9054, 0.6032], ["O", "4c", 0.0624, 0.2025, 0.3346], ["O", "4c", 0.0624, 0.7024, 0.2877], ["O", "4c", 0.0699, 0.1388, 0.8632], ["O", "4c", 0.0699, 0.6388, 0.7737], ["O", "4c", 0.1021, 0.4432, 0.1576], ["O", "4c", 0.1021, 0.9409, 0.5425], ["O", "4c", 0.1417, 0.2429, 0.8997], ["O", "4c", 0.1417, 0.2438, 0.3997], ["O", "4c", 0.1417, 0.7427, 0.8776], ["O", "4c", 0.1416, 0.744, 0.3779], ["O", "4c", 0.1812, 0.9424, 0.1192], ["O", "4c", 0.1821, 0.4369, 0.7471], ["O", "4c", 0.2133, 0.1368, 0.5151], ["O", "4c", 0.2131, 0.6344, 0.4169], ["O", "4c", 0.2217, 0.2109, 1.0027], ["O", "4c", 0.2214, 0.7101, 0.9425], ["O", "4c", 0.2495, 0.9089, 0.3241]], "relaxed_in": "r²SCAN", "starting_structure": "a guess, made by putting other elements into another crystal's structure, and relaxing or resizing it with learned potentials"}, "ground_state": {"method": "r²SCAN", "program": "our DFT code", "energy_above_hull_meV_per_atom": 0, "magnetic_order": "none"}, "notes_on_the_results": {"notes": ["The remaining notes are on the crystal's structure and ground state.", "The ground state's band edges weren't searched for again with spin–orbit coupling, so its gap with that may be too wide.", "Without spin–orbit coupling, a wide gap in r²SCAN of an oxide of Bi is typically within about 10% of the measured edge of absorption."]}, "run_times": {"this_property": ["Our DFT code, r²SCAN single point with Bader charges (66 atoms, 49 k-points): 82 s on 16 vCPUs (AMD EPYC)."]}}